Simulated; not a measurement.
{"film": "amorphous In–Ga–Zn oxide (In:Ga:Zn = 1:1:2)", "defect": "one Cl in place of an O", "series": "Cl atoms in place of O in amorphous In–Ga–Zn oxide (In:Ga:Zn = 1:1:2), from site to site", "method": "Plane-wave PAW DFT in our DFT code, at the one k-point (¼, ¼, ¼) and at the film's own fixed lattice. r²SCAN found the structures, with the middle of a smooth cutoff at 330 eV in the searches and then at 540 eV. HSE06, DD-PBE0 and HISS are single points at those structures, at 510 eV. DD-PBE0 has 1/ε∞ = 0.28 of exact exchange, by the film's calculated ε∞, and HISS is a double range-separated hybrid. An even number of electrons was relaxed without spin, and then tested for a lower magnetic state in r²SCAN, but not in the hybrids. \"HSE06, relaxed\" is no single point, but has each structure converged again in HSE06. At each charge DFT relaxed starting structures about the site. Where a first round of those gave a form of the wanted sort, with an even number of electrons, a learned potential proposed more. The lowest form of that sort was taken, which needn't be the lowest in the cell. Where hops were searched, it then settled, step by step, into any lower minimum that it reaches with its charge kept, either over less than 0.2 eV or, if that minimum is no hop away, by a way no higher than its lowest hop. The film wasn't annealed about it. At +1 it's the ion Cl⁻ at the chosen O's site, or within 2.5 Å of it. At −1, r²SCAN searched for a form that traps two further electrons on metals, of which one lies within 4.2 Å of that site or of the ion. Where there is none, or the level (+1/−1) lies over the conduction edge, it's a shallow donor as far as this search shows, and any such trap is at most metastable. Its starts had the ion at or beside its site, so that form and level are for an ion that has had no time to diffuse away. Parting into a neutral vacancy and a distant ion is often lower, and is estimated apart, where both were calculated. That adds the vacancy's formation energy to that of the added ion that is its cell's lowest in r²SCAN, with no interaction or barrier. Charge 0 wasn't searched, since all three traps of one electron that we tested gave it to the band in a larger cell. A hop moves the defect by over 1.5 Å, or changes which anions are bonded to each other. It keeps its charge all the way, and in r²SCAN has a barrier back of at least 0.15 eV. Ways on which the charge leaves for a band weren't aimed at, and don't count. A move of under 2.5 Å counts only if the ion both loses a metal and gains one. Changing places with an O was hardly searched. A hop may only cross the void that it's in, and leaving that can take several times as much, so the lowest doesn't show how mobile it is. Its hops were aimed at places between the film's atoms. Most leave its own site vacant, though an O may move in. Those by way of a second vacancy, which may be far lower, weren't searched. A hop's barrier is r²SCAN's highest saddle over the start, with no zero-point energy or correction for images. Where it has several, those within 0.1 eV of that one were tested too, and some lower ones, as where its prefactor is large. Its rate adds the waiting time over any of them that lengthens the wait by a quarter or more in some method. An untested one may still be the slowest. A rate is along that one way, and counts no time in any minimum but the start. A hop's end may fall further. A single hop may be undone, so these aren't the activation energies of diffusion. Climbing-image nudged elastic bands (NEBs) ran towards the likeliest neighbouring minima. A saddle was sought at each hump, and any that converged was relaxed down both sides, until saddles, or NEBs with no hump, joined the two ends, or a few rounds had run. The lowest hops found are given, with each sort of end in turn. Rates are from harmonic transition-state theory with quantum modes and no thermal expansion, times Skodje and Truhlar's tunnelling factor for a parabolic barrier. A prefactor is one saddle's rate divided by exp(−barrier/kT), so it includes the zero-point energy, which the barrier leaves out. Every method's rate has r²SCAN's prefactor, in which any other mode within 15 cm⁻¹ of zero counts as 15. The modes are the whole cell's, at the lower cutoff. Structures and charges are r²SCAN's. A way that was still unjoined after a few rounds of NEBs was dropped, unless those put it under every joined hop, in which case more were run. In, Ga and Zn count as bonded to O, F or N within 2.65, 2.35 and 2.5 Å, and to Cl within 0.35 more. Two anions are bonded within 2.1 Å, or 2.3 with Cl. A metal's count of O leaves out an added O₂. Its bond to O is broken or made if it passes that length by 0.15 Å on both sides.", "film's_making": "The film is modelled by 8 cubic, periodic and stoichiometric cells of 162 atoms, with no surface and no hydrogen of their own. A learned potential cooled each from a melt, at 30 K/ps from 1,900 to 700 K, at no pressure. Most compositions were cooled more slowly, but those like this one then tend to crystallise. r²SCAN relaxed the cells to zero pressure, though a cube keeps a shear stress of about 1 GPa, and aged them: it put a vacancy (neutral, and +2) or a proton at each O, or a hydride beside each metal atom, relaxed, undid that and relaxed again, and kept any form that was over 0.04 eV lower with no O–O or metal–metal bond. A wider search can still find lower ones. A sputtered or ALD film isn't made so, and its structure may differ.", "known_errors": "At 14 sites of seven such defects in two compositions, r²SCAN's search was repeated with about twice the starts and paths. Two, of F and Cl in an O's place, found lower starts and hadn't ended. Of the others' 14 lowest barriers, eight stayed within 0.05 eV, and six fell, by 3 to 23%, so a lower hop is often missed. Converged again in cells four times as large, in r²SCAN at the lower cutoff, 13 barriers moved by 0.06 eV (root mean square; 4% of their mean), and one of them by about 20%. Another, which moves 26 atoms, didn't converge there. At the same structures, 94 r²SCAN barriers, none of them O₂'s, differed in VASP by 0.05 eV (root mean square; 4% of their mean), and the oxide ion's by 9%. Against the RPA at the same structures, 131 barriers of F, Cl, N₂ and the oxide ion differed by 8% in r²SCAN, 4% in HSE06, 5% in DD-PBE0 and 14% in HISS (root mean squares, over their mean of 1.3 eV). These defects' prefactors weren't tested, and nor was the harmonic approximation.", "lab_check": "We know of no measured barrier or rate that is surely this defect's, so these values are unchecked.", "cell": {"atoms": "In18 Ga18 Zn36 O90", "side_Å": 12.81, "film's_density_g/cm³": 5.67}, "site": "cell 1, site 73 (In2Zn2), an O that was chosen at random, apart from its cell's others", "charges": [{"charge": "+1", "start": {"it_is": "a chloride ion", "its_anions": [{"atom": "Cl", "its_metals_(and_how_many_O_each_has)": "Zn at 2.53 Å (3 O), In at 2.68 Å (5 O), In at 2.71 Å (5 O)", "Bader_charge_e": -0.66}]}, "search": "54 relaxations at neighbouring places, 8 NEBs and 8 saddles, some of which may be the same", "hops": [{"hop": "Cl moves to another place", "its_move_Å": 3.31, "its_metals": {"kept": "In", "lost": "InZn", "gained": "InZn"}, "from_its_site_at_the_start_and_the_end_Å": [1.0, 2.4], "an_O_ends_within_1_Å_of_where_it_was": false, "saddles_on_the_way": 2, "film's_change": {"furthest_move": "Cl by 3.31 Å", "move_over_0.5_Å": "1 Cl, 5 O, 2 Zn and 1 In", "bonds_broken": "2 In–O and 3 Zn–O", "bonds_made": "2 Ga–O and 2 Zn–O"}, "saddle": {"its_unstable_mode_moves_most": "O", "its_anions": [{"atom": "Cl", "its_metals_(and_how_many_O_each_has)": "In at 2.47 Å (4 O), In at 2.66 Å (5 O)", "Bader_charge_e": -0.62}], "moving_O's_metals": "Zn at 1.90 Å (3 O), Zn at 1.92 Å (4 O), Zn at 1.98 Å (4 O)", "atoms_within_3.5_Å_of_the_moving_O_xyz": "O 0.00 0.00 0.00; Zn -0.93 1.66 0.11; Zn 1.33 0.85 -1.10; Zn -0.50 -1.08 1.58; In -0.83 -1.76 -1.94; Cl -2.62 -0.44 -0.85; O 0.75 2.78 -0.27; O 1.28 -2.04 1.68; O 3.05 0.15 -0.55; O -1.07 0.24 2.93; In 2.83 -0.57 1.37; O 1.96 1.38 2.23; O 1.08 1.40 -2.88; O 0.90 -1.49 -2.90; Zn 0.18 1.66 3.00; O -2.06 -2.22 1.62; O -0.37 -3.40 -0.70", "imaginary_wavenumber_cm⁻¹": 75}, "end": {"it_is": "a chloride ion", "its_anions": [{"atom": "Cl", "its_metals_(and_how_many_O_each_has)": "In at 2.70 Å (4 O), In at 2.71 Å (5 O), Zn at 2.84 Å (4 O)", "Bader_charge_e": -0.66}]}, "end_over_the_start_eV": {"r²SCAN": 2.27, "HSE06": 2.37, "DD-PBE0": 2.4, "HISS": 2.6, "HSE06, relaxed": 2.36}, "barrier_eV": {"r²SCAN": 2.42, "HSE06": 2.5, "DD-PBE0": 2.51, "HISS": 2.63, "HSE06, relaxed": 2.49}, "barrier's_range_across_methods": {"eV": 0.21, "percent_of_their_mean": 8}, "zero-point_change_eV": 0.01, "rates": {"100 °C": {"prefactor_THz": 17.0, "log10_of_the_rate_per_second": {"r²SCAN": -19.4, "HSE06": -20.5, "DD-PBE0": -20.7, "HISS": -22.2, "HSE06, relaxed": -20.4}, "range_in_decades": 2.8}, "250 °C": {"prefactor_THz": 20.0, "log10_of_the_rate_per_second": {"r²SCAN": -10.0, "HSE06": -10.8, "DD-PBE0": -10.9, "HISS": -12.0, "HSE06, relaxed": -10.7}, "range_in_decades": 2.0}, "400 °C": {"prefactor_THz": 21.0, "log10_of_the_rate_per_second": {"r²SCAN": -4.8, "HSE06": -5.4, "DD-PBE0": -5.5, "HISS": -6.3, "HSE06, relaxed": -5.3}, "range_in_decades": 1.5}}, "notes": ["In HISS there is little or no barrier back, so the end wouldn't last."]}], "barriers_of_the_other_hops_that_were_found,_in_r²SCAN_at_the_lower_cutoff_eV": [2.95], "notes": ["While its hops were searched, it settled 0.23 eV under the first search's lowest form, in r²SCAN, and they start from there."]}], "note_on_the_runs": "A run of rough relaxations has up to four, with the time of all and the steps of the longest.", "run_times": ["rough r²SCAN relaxations of a search, in our DFT code, 15 runs (162 atoms): 405 to 1,925 s each on 4 vCPUs (AMD EPYC, AMD EPYC 9755, Intel Xeon).", "rough r²SCAN bands, with their saddles and descents, in our DFT code, 8 runs (162 atoms): 443 to 1,848 s each on 4 vCPUs (AMD EPYC, AMD EPYC 9755, Intel Xeon).", "r²SCAN saddle search and single point, in our DFT code (162 atoms): 204 s on 8 vCPUs (AMD EPYC).", "single points in HSE06, DD-PBE0, HISS, with the search for lower states, in our DFT code, 2 runs (162 atoms): 595 to 1,028 s each on 16 vCPUs (AMD EPYC, Intel Xeon).", "HSE06 saddle search and single point, in our DFT code (162 atoms): 642 s on 16 vCPUs (AMD EPYC).", "r²SCAN relaxation and single point, in our DFT code (162 atoms): 177 s on 8 vCPUs (AMD EPYC).", "HSE06 relaxation and single point, in our DFT code (162 atoms): 341 s on 16 vCPUs (AMD EPYC).", "the whole cell's rough r²SCAN force constants, by finite differences, in our DFT code, 2 runs (162 atoms): 187 to 340 s each on one H100."]}